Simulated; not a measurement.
{"formula": "La6Mg23Ge", "space_group": "Fm-3m", "property": "plasma frequency and Fermi velocity", "method": {"name": "r²SCAN", "program": "The DFT code and BoltzTraP2 26.3.1", "known_error": "In our tests on 28 metals, its plasma frequencies missed the measured ones by 13% in the median and were mostly too high, most of all in the magnets Fe and FeSn, at 1.7 and 2.6 times the measured."}, "notes": ["BoltzTraP2 interpolated the bands from 1330 irreducible k-points. The sums over the Fermi surface are at 300 K, without spin–orbit coupling. The plasma frequency is Drude's, unscreened. All electrons are taken to have one mean free path λ, which isn't calculated. Correlations that make electrons heavier are left out."], "structure": {"cell": {"a": 14.672}, "sites": [["La", "24e", 0.2931, 0, 0], ["Mg", "4a", 0, 0, 0], ["Mg", "24d", 0, 0.25, 0.25], ["Mg", "32f", 0.1226, 0.1226, 0.1226], ["Mg", "32f", 0.3274, 0.3274, 0.3274], ["Ge", "4b", 0.5, 0.5, 0.5]], "relaxed_in": "r²SCAN", "starting_structure": "a guess, made by putting other elements into another crystal's structure, and relaxing or resizing it with learned potentials"}, "values": {"plasma_frequency_eV": 2.08, "rms_fermi_velocity_1e5_m_per_s": 2.46, "resistivity_times_mean_free_path_1e-16_ohm_m2": 33.0}, "ground_state": {"method": "r²SCAN", "program": "dft", "energy_above_hull_meV_per_atom": 0, "magnetic_order": "none"}, "notes_on_the_results": {"notes": ["On their own k-mesh, these sums have 0.72 states per eV and atom at the Fermi level."]}, "run_times": {"this_property": ["r²SCAN single point with band energies, 14 runs (30 atoms, 4×4×4 k-mesh): from 10 s (bands at 10 k-points) to 2.3 min (bands at 665 k-points) on 16 vCPUs (AMD EPYC), summing to 17 min.", "BoltzTraP2, band interpolation and Boltzmann transport, 7 runs (30 atoms): from 3 s (11 bands, 10 irreducible k-points) to 38 s (12 bands, 1,330 irreducible k-points) on 4 vCPUs (AMD EPYC), summing to 70 s.", "Together these used 4.5 vCPU-hours."]}}